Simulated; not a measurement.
{"material": "amorphous Ge₂₀As₇Se₇₃", "family": "chalcogenide glasses", "design": {"Ge": 20, "As": 7, "Sb": 0, "Si": 0, "Ga": 0, "chalcogens": {"Se": 100}}, "nominal_atomic_percent": {"Ge": 20, "As": 7, "Se": 73.0}, "method": "One small cell of this glass, which a learned potential quenched from the melt. r²SCAN-D3 in the DFT code relaxed the atoms without spin, in a cell whose volume the potential had set, and HSE06 was run on the result. A gap lies between a cell's highest filled and lowest empty levels at Γ. The gap without tail states leaves about four orbitals per hundred atoms out of each band. The formation energy is from the elements' crystals, with no correction. The quench is many orders of magnitude faster than any real melt's, and the glass has no hydrogen or pores, so a deposited film may be denser or lighter. This composition may crystallise or unmix when it is really melted. In tests r²SCAN-D3 lowered the potential's resting cells by 20 to 75 meV/atom, so the potential's structures are approximate.", "check_against_measurements": "None of these values has been checked against measurements.", "atoms_in_the_cell": {"As": 6, "Ge": 16, "Se": 58}, "shows_crystalline_order": false, "formation_energy_ev_per_atom": -0.107, "r2scan_gap_ev": 1.514, "r2scan_gap_without_tail_states_ev": 1.836, "hse06_gap_ev": 2.082, "hse06_gap_without_tail_states_ev": 2.444, "relaxation": {"converged": true, "steps": 31, "energy_change_ev": -2.515, "largest_force_left_ev_per_angstrom": 0.042}, "structure_from_the_learned_potential": {"cubic_cell_side_angstrom": 13.742, "positions_angstrom": {"As": [[4.837, 8.894, 12.855], [10.237, 3.068, 9.305], [5.465, 3.01, 1.328], [0.292, 13.259, 11.707], [8.102, 5.46, 11.342], [10.787, 13.663, 10.464]], "Ge": [[1.362, 10.123, 13.288], [13.403, 10.382, 6.092], [7.414, 10.654, 10.887], [2.85, 1.484, 0.156], [13.625, 5.501, 1.538], [0.485, 7.762, 7.516], [11.756, 4.366, 3.702], [5.64, 13.018, 8.6], [3.108, 1.067, 10.192], [10.244, 11.723, 4.802], [8.185, 12.478, 0.253], [10.897, 1.294, 4.528], [2.521, 5.069, 8.444], [7.617, 9.923, 2.857], [8.207, 1.894, 12.23], [6.637, 7.271, 1.613]], "Se": [[9.832, 3.068, 3.38], [8.957, 9.724, 4.851], [2.061, 2.43, 11.848], [10.144, 11.203, 13.397], [13.288, 5.613, 12.931], [6.431, 12.14, 12.425], [12.583, 8.169, 5.83], [8.071, 6.189, 4.743], [10.8, 2.165, 11.534], [13.393, 10.965, 11.851], [1.538, 8.533, 2.719], [3.889, 11.464, 8.889], [3.082, 3.285, 1.675], [1.871, 1.516, 8.206], [6.071, 8.686, 10.772], [13.036, 0.024, 9.578], [13.645, 9.193, 1.193], [0.301, 4.543, 9.228], [2.636, 12.519, 10.688], [7.936, 3.749, 9.624], [2.913, 11.637, 0.559], [6.078, 1.953, 3.428], [7.095, 12.162, 2.376], [13.407, 6.779, 9.526], [8.301, 4.136, 13.319], [3.838, 5.866, 10.055], [2.059, 6.327, 2.072], [9.677, 10.082, 11.394], [5.309, 3.721, 4.769], [4.374, 12.145, 5.289], [9.022, 13.723, 5.131], [8.41, 8.706, 0.959], [10.402, 6.075, 10.842], [11.792, 6.49, 2.696], [9.656, 0.85, 8.567], [1.498, 13.463, 1.088], [11.733, 11.949, 6.664], [12.363, 0.202, 2.982], [1.05, 10.019, 7.984], [12.101, 4.45, 6.049], [13.524, 3.324, 2.493], [2.252, 6.539, 6.563], [5.59, 0.098, 6.342], [5.442, 1.252, 9.92], [2.579, 8.457, 12.098], [12.342, 2.107, 6.283], [1.033, 11.195, 4.305], [7.192, 4.396, 5.987], [3.329, 3.117, 7.296], [7.798, 5.405, 2.538], [7.677, 11.785, 8.799], [5.591, 8.689, 3.191], [5.144, 0.934, 0.092], [2.145, 12.911, 5.459], [5.234, 6.617, 13.58], [11.192, 6.732, 12.947], [8.982, 0.905, 0.604], [11.272, 11.869, 2.665]]}}, "structure_relaxed_by_dft": {"cubic_cell_side_angstrom": 13.742, "positions_angstrom": {"As": [[4.95, 8.839, 12.951], [10.684, 3.512, 9.701], [5.068, 3.236, 1.639], [0.345, 13.226, 11.557], [8.147, 5.637, 11.422], [10.83, 0.112, 9.97]], "Ge": [[1.53, 10.067, 13.202], [13.323, 10.045, 6.039], [7.332, 10.796, 11.084], [2.857, 1.431, 0.172], [13.357, 5.266, 1.099], [0.789, 7.656, 7.418], [11.817, 4.029, 3.333], [5.283, 12.966, 8.913], [3.573, 2.405, 10.087], [9.988, 11.479, 5.119], [8.005, 12.677, 0.444], [10.876, 1.014, 4.463], [2.717, 4.747, 7.872], [7.333, 10.065, 3.1], [8.356, 2.065, 12.297], [6.72, 7.356, 1.772]], "Se": [[9.764, 2.943, 3.732], [8.311, 9.845, 5.272], [2.05, 2.635, 11.985], [10.052, 12.0, 13.132], [13.153, 5.753, 12.527], [6.256, 12.145, 12.677], [12.841, 7.728, 5.752], [8.219, 6.293, 4.796], [10.952, 1.935, 11.632], [0.018, 10.863, 11.537], [1.225, 8.152, 2.551], [3.613, 11.561, 9.899], [2.64, 3.031, 1.913], [2.136, 1.608, 8.334], [6.081, 8.796, 10.813], [13.165, 13.625, 9.367], [13.639, 9.22, 0.954], [0.533, 4.379, 8.804], [2.747, 13.366, 11.165], [8.346, 4.047, 9.611], [3.052, 11.485, 0.646], [5.68, 2.368, 3.8], [6.989, 12.327, 2.603], [0.243, 6.634, 9.449], [8.832, 4.296, 13.286], [4.247, 4.676, 9.689], [1.805, 6.019, 1.729], [9.536, 10.167, 11.77], [4.96, 4.49, 4.639], [4.073, 11.448, 5.895], [9.092, 13.632, 5.514], [8.408, 8.982, 1.286], [10.198, 6.783, 10.702], [11.602, 6.191, 2.409], [10.253, 1.661, 8.206], [1.665, 13.29, 1.148], [11.546, 11.364, 6.884], [12.052, 13.333, 2.956], [1.077, 9.951, 7.863], [12.944, 3.964, 5.426], [12.97, 2.944, 1.541], [2.869, 6.756, 6.664], [5.183, 13.366, 6.531], [5.661, 1.26, 10.099], [2.75, 8.314, 12.15], [13.036, 1.623, 5.342], [0.816, 11.057, 4.225], [6.573, 5.072, 6.139], [3.213, 2.804, 6.597], [7.843, 5.448, 2.693], [7.403, 11.864, 8.966], [5.404, 8.671, 3.245], [5.214, 1.259, 0.246], [1.962, 12.575, 5.511], [5.451, 6.584, 13.688], [11.456, 7.41, 12.543], [8.611, 1.165, 0.857], [10.858, 11.304, 2.933]]}}, "run_times": ["a learned potential's quench at 0.5 K/ps in LAMMPS, 4 melts to a run, 4 runs (400 atoms): 6,047 to 6,236 s each on 4 vCPUs (AMD EPYC).", "a learned potential's quench of 6 small cells in LAMMPS (81 atoms): 169 s on 4 vCPUs (AMD EPYC).", "r²SCAN-D3 relaxation, 6 runs (77 to 81 atoms): 251 to 794 s each on 16 vCPUs (Intel Xeon).", "r²SCAN-D3 single point, 6 runs (77 to 81 atoms): 13 to 31 s each on 16 vCPUs (Intel Xeon).", "HSE06 single point, 6 runs (77 to 81 atoms): 60 to 91 s each on 16 vCPUs (Intel Xeon)."]}